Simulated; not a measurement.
{"series": "Grain boundaries in TiC (rock salt): symmetric tilt about [1-10]", "what_changes": "the tilt angle, which is 0° on (001)", "about": "These values are gathered from the members' own records, and the series may have further members that aren't given here. A pair of members is compared in the methods that have both. The methods disagree on it if two put it in opposite orders, each by more than any stated margin, and it's otherwise too close to tell if one is within that margin. Signs are counted likewise. A percentage is null where the mean size is within the margin. Agreement between methods doesn't show that they're right.", "quantities": [{"quantity": "the boundary's energy, in J/m²", "methods_and_checks": [{"for": ["17.9°, Σ83 (119)[1-10] symmetric tilt boundary", "22.8°, Σ51 (117)[1-10] symmetric tilt boundary", "31.6°, Σ27 (115)[1-10] symmetric tilt boundary", "38.9°, Σ9 (114)[1-10] symmetric tilt boundary", "50.5°, Σ11 (113)[1-10] symmetric tilt boundary", "62.4°, Σ67 (337)[1-10] symmetric tilt boundary"], "about": "DFT at 0 K in the DFT code, on the lowest form that a search with potentials found, but for any that was set aside. r²SCAN relaxed it, and PBEsol and RPBE are single points, scaled to their own bulk volumes. The boundary has the crystal's own composition. The parted faces keep the boundary's repeat, with no larger reconstruction, and may keep part of the boundary. A larger repeat or a further search may find a weaker cut. Our energies of conducting compounds' boundaries have no lab check, as we found no usable measurement."}, {"for": ["70.5°, Σ3 (112)[1-10] symmetric tilt boundary", "80.6°, Σ43 (335)[1-10] symmetric tilt boundary", "86.6°, Σ17 (223)[1-10] symmetric tilt boundary", "109.5°, Σ3 (111)[1-10] symmetric tilt boundary", "129.5°, Σ11 (332)[1-10] symmetric tilt boundary", "134.0°, Σ59 (553)[1-10] symmetric tilt boundary", "153.5°, Σ19 (331)[1-10] symmetric tilt boundary", "163.9°, Σ51 (551)[1-10] symmetric tilt boundary"], "about": "DFT at 0 K in the DFT code, on the lowest form that a search with potentials found, but for any that was set aside. r²SCAN relaxed it, and PBEsol and RPBE are single points, scaled to their own bulk volumes. The boundary has the crystal's own composition. The parted faces keep the boundary's repeat, or a small multiple of it, with no larger reconstruction, and may keep part of the boundary. A larger repeat or a further search may find a weaker cut. Our energies of conducting compounds' boundaries have no lab check, as we found no usable measurement."}], "members": [{"member": "17.9°, Σ83 (119)[1-10] symmetric tilt boundary", "note": "Few or none of the search's random starts led straight to this form, so a lower one may well exist.", "r²SCAN": 2.051, "PBEsol": 2.084, "RPBE": 1.757}, {"member": "22.8°, Σ51 (117)[1-10] symmetric tilt boundary", "r²SCAN": 2.018, "PBEsol": 2.059, "RPBE": 1.715}, {"member": "31.6°, Σ27 (115)[1-10] symmetric tilt boundary", "r²SCAN": 1.878, "PBEsol": 1.884, "RPBE": 1.568}, {"member": "38.9°, Σ9 (114)[1-10] symmetric tilt boundary", "r²SCAN": 1.845, "PBEsol": 1.808, "RPBE": 1.528}, {"member": "50.5°, Σ11 (113)[1-10] symmetric tilt boundary", "r²SCAN": 1.408, "PBEsol": 1.311, "RPBE": 1.155}, {"member": "62.4°, Σ67 (337)[1-10] symmetric tilt boundary", "r²SCAN": 2.186, "PBEsol": 1.988, "RPBE": 1.818}, {"member": "70.5°, Σ3 (112)[1-10] symmetric tilt boundary", "r²SCAN": 2.003, "PBEsol": 1.749, "RPBE": 1.645}, {"member": "80.6°, Σ43 (335)[1-10] symmetric tilt boundary", "r²SCAN": 2.094, "PBEsol": 1.938, "RPBE": 1.728}, {"member": "86.6°, Σ17 (223)[1-10] symmetric tilt boundary", "note": "Few or none of the search's random starts led straight to this form, so a lower one may well exist.", "r²SCAN": 2.057, "PBEsol": 1.911, "RPBE": 1.706}, {"member": "109.5°, Σ3 (111)[1-10] symmetric tilt boundary", "r²SCAN": 1.015, "PBEsol": 0.905, "RPBE": 0.884}, {"member": "129.5°, Σ11 (332)[1-10] symmetric tilt boundary", "r²SCAN": 2.428, "PBEsol": 2.306, "RPBE": 2.032}, {"member": "134.0°, Σ59 (553)[1-10] symmetric tilt boundary", "r²SCAN": 2.516, "PBEsol": 2.521, "RPBE": 2.128}, {"member": "153.5°, Σ19 (331)[1-10] symmetric tilt boundary", "r²SCAN": 2.05, "PBEsol": 2.072, "RPBE": 1.728}, {"member": "163.9°, Σ51 (551)[1-10] symmetric tilt boundary", "r²SCAN": 1.848, "PBEsol": 1.871, "RPBE": 1.59}], "agreement": {"margin": 0.02, "all methods": {"on_each_member's_sign": {"agree": 14, "disagree": 0}, "on_each_pair's_order": {"agree": 74, "disagree": 11, "too_close_to_tell": 6}}, "PBEsol against r²SCAN": {"on_each_member's_sign": {"agree": 14, "disagree": 0}, "on_each_pair's_order": {"agree": 74, "disagree": 10, "too_close_to_tell": 7}, "mean_difference": -0.0707, "mean_absolute_difference_as_percent_of_the_mean_size": 4.6, "mean_absolute_difference_in_changes_between_members_as_percent_of_their_mean_size": 27.9}, "RPBE against r²SCAN": {"on_each_member's_sign": {"agree": 14, "disagree": 0}, "on_each_pair's_order": {"agree": 80, "disagree": 2, "too_close_to_tell": 9}, "mean_difference": -0.315, "mean_absolute_difference_as_percent_of_the_mean_size": 16.1, "mean_absolute_difference_in_changes_between_members_as_percent_of_their_mean_size": 18.7}}}, {"quantity": "the work of separation, in J/m²", "methods_and_checks": [{"for": ["17.9°, Σ83 (119)[1-10] symmetric tilt boundary", "22.8°, Σ51 (117)[1-10] symmetric tilt boundary", "31.6°, Σ27 (115)[1-10] symmetric tilt boundary", "38.9°, Σ9 (114)[1-10] symmetric tilt boundary", "50.5°, Σ11 (113)[1-10] symmetric tilt boundary", "62.4°, Σ67 (337)[1-10] symmetric tilt boundary"], "about": "DFT at 0 K in the DFT code, on the lowest form that a search with potentials found, but for any that was set aside. r²SCAN relaxed it, and PBEsol and RPBE are single points, scaled to their own bulk volumes. The boundary has the crystal's own composition. The parted faces keep the boundary's repeat, with no larger reconstruction, and may keep part of the boundary. A larger repeat or a further search may find a weaker cut. Our energies of conducting compounds' boundaries have no lab check, as we found no usable measurement."}, {"for": ["70.5°, Σ3 (112)[1-10] symmetric tilt boundary", "80.6°, Σ43 (335)[1-10] symmetric tilt boundary", "86.6°, Σ17 (223)[1-10] symmetric tilt boundary", "109.5°, Σ3 (111)[1-10] symmetric tilt boundary", "129.5°, Σ11 (332)[1-10] symmetric tilt boundary", "134.0°, Σ59 (553)[1-10] symmetric tilt boundary", "153.5°, Σ19 (331)[1-10] symmetric tilt boundary", "163.9°, Σ51 (551)[1-10] symmetric tilt boundary"], "about": "DFT at 0 K in the DFT code, on the lowest form that a search with potentials found, but for any that was set aside. r²SCAN relaxed it, and PBEsol and RPBE are single points, scaled to their own bulk volumes. The boundary has the crystal's own composition. The parted faces keep the boundary's repeat, or a small multiple of it, with no larger reconstruction, and may keep part of the boundary. A larger repeat or a further search may find a weaker cut. Our energies of conducting compounds' boundaries have no lab check, as we found no usable measurement."}], "members": [{"member": "17.9°, Σ83 (119)[1-10] symmetric tilt boundary", "note": "Few or none of the search's random starts led straight to this form, so a lower one may well exist.", "r²SCAN": 2.34, "PBEsol": 2.56, "RPBE": 1.77}, {"member": "22.8°, Σ51 (117)[1-10] symmetric tilt boundary", "r²SCAN": 2.55, "PBEsol": 2.76, "RPBE": 1.96}, {"member": "31.6°, Σ27 (115)[1-10] symmetric tilt boundary", "r²SCAN": 3.11, "PBEsol": 3.32, "RPBE": 2.46}, {"member": "38.9°, Σ9 (114)[1-10] symmetric tilt boundary", "r²SCAN": 3.54, "PBEsol": 3.79, "RPBE": 2.85}, {"member": "50.5°, Σ11 (113)[1-10] symmetric tilt boundary", "r²SCAN": 4.84, "PBEsol": 5.11, "RPBE": 3.99}, {"member": "62.4°, Σ67 (337)[1-10] symmetric tilt boundary", "r²SCAN": 4.3, "PBEsol": 4.71, "RPBE": 3.55}, {"member": "70.5°, Σ3 (112)[1-10] symmetric tilt boundary", "r²SCAN": 4.08, "PBEsol": 4.54, "RPBE": 3.31}, {"member": "80.6°, Σ43 (335)[1-10] symmetric tilt boundary", "r²SCAN": 4.73, "PBEsol": 5.1, "RPBE": 3.85}, {"member": "86.6°, Σ17 (223)[1-10] symmetric tilt boundary", "note": "Few or none of the search's random starts led straight to this form, so a lower one may well exist.", "r²SCAN": 4.76, "PBEsol": 5.13, "RPBE": 3.89}, {"member": "109.5°, Σ3 (111)[1-10] symmetric tilt boundary", "r²SCAN": 6.74, "PBEsol": 7.24, "RPBE": 5.72}, {"member": "129.5°, Σ11 (332)[1-10] symmetric tilt boundary", "r²SCAN": 4.44, "PBEsol": 4.75, "RPBE": 3.63}, {"member": "134.0°, Σ59 (553)[1-10] symmetric tilt boundary", "r²SCAN": 4.4, "PBEsol": 4.57, "RPBE": 3.58}, {"member": "153.5°, Σ19 (331)[1-10] symmetric tilt boundary", "r²SCAN": 3.8, "PBEsol": 4.02, "RPBE": 3.04}, {"member": "163.9°, Σ51 (551)[1-10] symmetric tilt boundary", "r²SCAN": 3.92, "PBEsol": 4.17, "RPBE": 3.14}], "agreement": {"margin": 0.04, "all methods": {"on_each_member's_sign": {"agree": 14, "disagree": 0}, "on_each_pair's_order": {"agree": 84, "disagree": 1, "too_close_to_tell": 6}}, "PBEsol against r²SCAN": {"on_each_member's_sign": {"agree": 14, "disagree": 0}, "on_each_pair's_order": {"agree": 84, "disagree": 1, "too_close_to_tell": 6}, "mean_difference": 0.301, "mean_absolute_difference_as_percent_of_the_mean_size": 7.3, "mean_absolute_difference_in_changes_between_members_as_percent_of_their_mean_size": 9.8}, "RPBE against r²SCAN": {"on_each_member's_sign": {"agree": 14, "disagree": 0}, "on_each_pair's_order": {"agree": 88, "disagree": 0, "too_close_to_tell": 3}, "mean_difference": -0.772, "mean_absolute_difference_as_percent_of_the_mean_size": 18.8, "mean_absolute_difference_in_changes_between_members_as_percent_of_their_mean_size": 11.5}}}, {"quantity": "the excess volume, in Å³/Å²", "methods_and_checks": [{"for": ["17.9°, Σ83 (119)[1-10] symmetric tilt boundary", "22.8°, Σ51 (117)[1-10] symmetric tilt boundary", "31.6°, Σ27 (115)[1-10] symmetric tilt boundary", "38.9°, Σ9 (114)[1-10] symmetric tilt boundary", "50.5°, Σ11 (113)[1-10] symmetric tilt boundary", "62.4°, Σ67 (337)[1-10] symmetric tilt boundary"], "about": "DFT at 0 K in the DFT code, on the lowest form that a search with potentials found, but for any that was set aside. r²SCAN relaxed it, and PBEsol and RPBE are single points, scaled to their own bulk volumes. The boundary has the crystal's own composition. The parted faces keep the boundary's repeat, with no larger reconstruction, and may keep part of the boundary. A larger repeat or a further search may find a weaker cut. Our energies of conducting compounds' boundaries have no lab check, as we found no usable measurement."}, {"for": ["70.5°, Σ3 (112)[1-10] symmetric tilt boundary", "80.6°, Σ43 (335)[1-10] symmetric tilt boundary", "86.6°, Σ17 (223)[1-10] symmetric tilt boundary", "109.5°, Σ3 (111)[1-10] symmetric tilt boundary", "129.5°, Σ11 (332)[1-10] symmetric tilt boundary", "134.0°, Σ59 (553)[1-10] symmetric tilt boundary", "153.5°, Σ19 (331)[1-10] symmetric tilt boundary", "163.9°, Σ51 (551)[1-10] symmetric tilt boundary"], "about": "DFT at 0 K in the DFT code, on the lowest form that a search with potentials found, but for any that was set aside. r²SCAN relaxed it, and PBEsol and RPBE are single points, scaled to their own bulk volumes. The boundary has the crystal's own composition. The parted faces keep the boundary's repeat, or a small multiple of it, with no larger reconstruction, and may keep part of the boundary. A larger repeat or a further search may find a weaker cut. Our energies of conducting compounds' boundaries have no lab check, as we found no usable measurement."}], "members": [{"member": "17.9°, Σ83 (119)[1-10] symmetric tilt boundary", "note": "Few or none of the search's random starts led straight to this form, so a lower one may well exist.", "r²SCAN": 0.5}, {"member": "22.8°, Σ51 (117)[1-10] symmetric tilt boundary", "r²SCAN": 0.49}, {"member": "31.6°, Σ27 (115)[1-10] symmetric tilt boundary", "r²SCAN": 0.41}, {"member": "38.9°, Σ9 (114)[1-10] symmetric tilt boundary", "r²SCAN": 0.28}, {"member": "50.5°, Σ11 (113)[1-10] symmetric tilt boundary", "r²SCAN": 0.15}, {"member": "62.4°, Σ67 (337)[1-10] symmetric tilt boundary", "r²SCAN": 0.18}, {"member": "70.5°, Σ3 (112)[1-10] symmetric tilt boundary", "r²SCAN": -0.01}, {"member": "80.6°, Σ43 (335)[1-10] symmetric tilt boundary", "r²SCAN": 0.26}, {"member": "86.6°, Σ17 (223)[1-10] symmetric tilt boundary", "note": "Few or none of the search's random starts led straight to this form, so a lower one may well exist.", "r²SCAN": 0.27}, {"member": "109.5°, Σ3 (111)[1-10] symmetric tilt boundary", "r²SCAN": -0.02}, {"member": "129.5°, Σ11 (332)[1-10] symmetric tilt boundary", "r²SCAN": 0.24}, {"member": "134.0°, Σ59 (553)[1-10] symmetric tilt boundary", "r²SCAN": 0.42}, {"member": "153.5°, Σ19 (331)[1-10] symmetric tilt boundary", "r²SCAN": 0.34}, {"member": "163.9°, Σ51 (551)[1-10] symmetric tilt boundary", "r²SCAN": 0.22}]}]}